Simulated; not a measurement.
{"formula": "LaNi6As4", "space_group": "P-6m2", "property": "plasma frequency and Fermi velocity", "method": {"name": "r²SCAN", "program": "The DFT code and BoltzTraP2 26.3.1", "known_error": "In our tests on 28 metals, its plasma frequencies missed the measured ones by 13% in the median and were mostly too high, most of all in the magnets Fe and FeSn, at 1.7 and 2.6 times the measured."}, "notes": ["BoltzTraP2 interpolated the bands from 126 irreducible k-points. The sums over the Fermi surface are at 300 K, without spin–orbit coupling. The plasma frequency is Drude's, unscreened. All electrons are taken to have one mean free path λ, which isn't calculated. Correlations that make electrons heavier are left out."], "structure": {"cell": {"a": 6.838, "c": 3.851}, "sites": [["La", "1a", 0, 0, 0], ["Ni", "3j", 0.5397, 0.4603, 0], ["Ni", "3k", 0.2072, 0.7928, 0.5], ["As", "1c", "1/3", "2/3", 0], ["As", "3k", 0.8084, 0.1916, 0.5]], "relaxed_in": "r²SCAN", "starting_structure": "a guess, made by putting other elements into a known structure and scaling its cell"}, "values": {"plasma_frequency_eV": 3.24, "rms_fermi_velocity_1e5_m_per_s": 3.66, "resistivity_times_mean_free_path_1e-16_ohm_m2": 18.0, "lowest_plasma_frequency_eV": 2.8, "highest_plasma_frequency_eV": 3.98, "resistivity_times_mean_free_path_along_best_axis_1e-16_ohm_m2": 12.2, "resistivity_times_mean_free_path_along_worst_axis_1e-16_ohm_m2": 23.6}, "ground_state": {"method": "r²SCAN", "program": "dft", "energy_above_hull_meV_per_atom": 115, "magnetic_order": "none"}, "notes_on_the_results": {"notes": ["The plasma frequency is 2.80 eV in the ab plane and 3.98 along c, with a root mean square of 3.24. On their own k-mesh, these sums have 0.43 states per eV and atom at the Fermi level.", "The resistivity times λ is 23.6 × 10⁻¹⁶ Ω m² in the ab plane and 12.2 along c, with a harmonic mean of 18.0."]}, "run_times": {"this_property": ["r²SCAN single point with band energies (11 atoms, 360 k-points, bands at 56 k-points): 35 s on 4 vCPUs (AMD EPYC).", "r²SCAN single point with band energies, 2 runs (11 atoms, 360 k-points): 15 s (bands at 126 k-points) and 26 s (bands at 320 k-points) on 16 vCPUs (AMD EPYC).", "BoltzTraP2, band interpolation and Boltzmann transport, 2 runs (11 atoms, 7 bands): 3 s (56 irreducible k-points) and 4 s (126 irreducible k-points) on 4 vCPUs (AMD EPYC).", "Together these used 14 vCPU-minutes."]}}